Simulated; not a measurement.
{"material": "P4₂/nmc HfO₂(101) on I-42d AgAlTe₂(101)", "family": "junctions of semiconductors and insulators", "design": {"substrate": "AgAlTe2", "film": "HfO2 P4_2/nmc", "fit": 1}, "method": "One abrupt interface between two stoichiometric slabs in vacuum, at 0 K, with the film strained to the substrate. Indices are on the axes of each space group's standard setting. Each crystal was relaxed beforehand in r²SCAN+rVV10 in VASP. The learned potential PET-MAD ranked its faces and endings, and with D3 chose the arrangement, and but for magnetic metals and some other magnets set the film's thinning and inner displacements and each slab's far face, which DFT holds as they are. r²SCAN+rVV10 in our DFT code (PAW, 480 eV, dipole correction) relaxed up to 6 Å on each side of the interface, and the same atoms of each slab alone, for up to three pairs of endings. The values are those of the pair with the highest work of separation less the cost of its two cuts, which is the potential's less what the bare slabs gain in DFT. Band edges are those of the unstrained bulk crystals in HSE06, plus any spin–orbit shift from r²SCAN in VASP, lined up by the atoms' potentials in each slab's middle, and followed to the interface along any field there.", "check_against_measurements": {"summary": "The valence offsets were compared with published measurements on 103 pairs, whatever face was measured, and the conduction offsets on 40, many of them derived from measured gaps. They were 0.91 and 0.93 eV off (root mean square). Half of the valence offsets were within 0.38 eV, but 19 missed by over 1 eV, and the worst by 3.9 eV. Sorted afterwards, those with a face that is said to be made neutral by a partly filled plane, or with a warning of a field, did no better than predicting no change, and those with a gap of over 6 eV were about 1.2 eV off. The work and the dipole are unchecked. About a fifth of the library was added after this comparison: most of its magnets, ordered alloys and semimetals, every crystal of over 24 atoms, and those with Pr, Nd or a noble gas.", "properties": {"valence offset": {"bar": "missed, with a mean error in a change of 0.92 eV, against a bar of 0.35 and 1.76 for predicting no change", "least_change_taken_as_resolved": "0.95 eV"}, "conduction offset": {"bar": "missed, with a mean error in a change of 0.70 eV, against a bar of 0.35 and 1.42 for predicting no change", "least_change_taken_as_resolved": "0.95 eV"}}}, "known_limit": "Our DFT code often warns that a k-mesh, which is shifted off Γ, lacks the crystal's symmetry. For 107 bulk crystals with that warning, the HSE06 gaps were within 0.1 eV of VASP's. Its effect on the slabs is untested.", "warnings": ["Nothing tests how far the two crystals would react in time, or whether this interface could be grown. Other faces, endings or oxygen contents can give very different values."], "caution": "Some of these results are doubtful; see the notes after them.", "substrate": {"formula": "AgAlTe2", "space_group": "I-42d", "lattice_lengths_A": [6.338, 6.338, 12.03], "face": "(101)", "cells_in_the_ending": 1, "outer_planes_before_relaxing": "Te, Al at 0.6 Å, Te at 1.3 Å, Al at 2.0 Å", "on_the_relaxed_bare_face": "each element's outermost atom lies at a depth of 0.0 Å for Te, 1.3 Å for Al and 3.2 Å for Ag", "hse06_gap_eV": 1.96, "r2scan_rvv10_gap_without_spin_orbit_coupling_eV": 1.71, "spin_orbit_coupling_included": true, "bare_ionisation_energy_eV": 5.55, "bare_electron_affinity_eV": 3.58}, "film": {"formula": "HfO2", "space_group": "P4_2/nmc", "lattice_lengths_A": [3.564, 3.564, 5.152], "face": "(101)", "cells_in_the_ending": 1, "outer_planes_before_relaxing": "O₂, Hf₂ at 0.9 Å, O₂ at 1.6 Å, O₂ at 3.1 Å", "on_the_relaxed_bare_face": "each element's outermost atom lies at a depth of 0.0 Å for O and 0.8 Å for Hf", "note": "The lattice lengths are the unstrained crystal's, and the bare levels the strained film's.", "hse06_gap_eV": 6.3, "r2scan_rvv10_gap_without_spin_orbit_coupling_eV": 5.16, "spin_orbit_coupling_included": true, "bare_ionisation_energy_eV": 8.74, "bare_electron_affinity_eV": 2.43}, "fit": "4 cells of HfO₂(101) on 2 of AgAlTe₂(101), with [10-1] along [010], in 86.2 Å² and 232 atoms; the film is strained by +1.2% and −4.6% in the plane and +3.1% along its normal", "values": {"valence_offset_eV": -2.97, "conduction_offset_eV": 1.38, "work_of_separation_J_per_m2": 0.61, "shortest_distance_across_A": 1.73, "interface_dipole_eV": 0.22, "alignment": "straddling (type I), with the lower conduction edge in AgAlTe₂ and the higher valence edge in AgAlTe₂"}, "standard_errors": {}, "definitions": {"valence_offset_eV": "The film's valence edge less the substrate's.", "conduction_offset_eV": "The film's conduction edge less the substrate's.", "work_of_separation_J_per_m2": "The energy to part the interface into two relaxed slabs, with the film still strained.", "shortest_distance_across_A": "The shortest distance between an atom of the substrate and one of the film.", "interface_dipole_eV": "How far joining raises the film's levels against the substrate's, from where a common vacuum level puts them."}, "search": ["the learned potential PET-MAD, with D3's dispersion, relaxed 32 placings of 2 pairs of endings, and has a work of separation of 0.57 J/m² for this one", "AgAlTe₂ ends, before relaxing and in one cell of its face, in Te, Al at 0.6 Å, Te at 1.3 Å, Al at 2.0 Å", "HfO₂ ends, before relaxing and in one cell of its face, in O₂, Hf₂ at 0.9 Å, O₂ at 1.6 Å, O₂ at 3.1 Å"], "other_endings": ["in the same DFT with AgAlTe₂ ending in Ag, Te at 0.7 Å, Ag at 1.4 Å, Te at 2.2 Å, which ranks 0.31 J/m² behind: valence offset −3.22 eV, conduction offset +1.12 eV, dipole +0.08 eV and work of separation 0.30 J/m², with a bare ionisation energy of 5.44 eV for AgAlTe₂ and O–Ag nearest across (its joined cell's furthest atom, of Ag, moved 0.87 Å; less sure, for a field in a slab and a rearranged bare slab)"], "bonding": "shortest distance across 1.73 Å (O–Al, the film's atom first); contacts within 1.17 times their covalent radii and 0.7 Å of both atoms' shortest: O–Al 1.2 per nm² at 1.73 Å, Hf–Te 3.5 per nm² at 3.03–3.58 Å", "structure": {"cell_A": [[6.338, 0.0, 0.0], [0.0, 13.597, 0.0], [0.0, 0.0, 57.6]], "symbols": "Ag Te Ag Te Al Te Al Te Ag Te Ag Te Al Te Al Te Ag Te Ag Te Al Te Al Te Ag Te Ag Te Al Te Al Te Ag Te Ag Te Al Te Al Te Ag Te Ag Te Al Te Al Te Ag Te Ag Te Al Te Al Te Ag Te Ag Te Al Te Al Te O O Hf Hf O O O O Hf Hf O O O O Hf Hf O O O O Hf Hf O O O O Hf Hf O O O O Hf Hf O O O O Hf Hf O O O O Hf Hf O O O O Hf Hf O O O O Hf Hf O O O O Hf Hf O O O O Hf Hf O O O O Hf Hf O O O O Hf Hf O O O O Hf Hf O O O O Hf Hf O O O O Hf Hf O O O O Hf Hf O O O O Hf Hf O O O O Hf Hf O O O O Hf Hf O O O O Hf Hf O O O O Hf Hf O O O O Hf Hf O O O O Hf Hf O O O O Hf Hf O O O O Hf Hf O O O O Hf Hf O O", "substrate_atoms": 64, "positions_from_the_learned_potential_A": [[6.1, 2.42, 8.08], [4.12, 3.92, 7.26], [5.96, 5.28, 8.73], [1.75, 1.1, 9.19], [3.26, 3.26, 9.61], [1.76, 5.29, 10.43], [0.02, 0.61, 11.11], [4.76, 2.61, 11.68], [6.34, 4.73, 12.52], [1.46, 0.01, 13.22], [3.17, 2.07, 13.92], [1.58, 4.2, 14.73], [3.17, 6.21, 15.32], [4.88, 1.48, 16.02], [6.34, 3.55, 16.72], [4.75, 5.56, 17.31], [3.17, 0.89, 18.12], [1.46, 2.96, 18.82], [3.17, 5.03, 19.53], [4.75, 0.36, 20.34], [6.34, 2.37, 20.93], [4.88, 4.44, 21.63], [6.34, 6.51, 22.33], [1.58, 1.72, 22.92], [3.31, 3.76, 23.91], [1.38, 5.8, 24.38], [0.08, 1.23, 25.2], [4.73, 3.19, 26.25], [6.25, 5.31, 26.53], [1.63, 0.54, 27.38], [2.81, 2.78, 28.18], [1.92, 5.22, 28.09], [2.93, 9.22, 8.08], [0.95, 10.72, 7.26], [2.79, 12.08, 8.73], [4.92, 7.9, 9.19], [0.09, 10.06, 9.61], [4.93, 12.09, 10.43], [3.18, 7.41, 11.11], [1.59, 9.4, 11.68], [3.17, 11.53, 12.52], [4.62, 6.8, 13.22], [6.34, 8.87, 13.92], [4.75, 11.0, 14.73], [6.34, 13.01, 15.32], [1.71, 8.28, 16.02], [3.17, 10.35, 16.72], [1.58, 12.36, 17.31], [6.34, 7.69, 18.12], [4.62, 9.76, 18.82], [6.34, 11.83, 19.53], [1.58, 7.16, 20.34], [3.17, 9.17, 20.93], [1.71, 11.24, 21.63], [3.17, 13.3, 22.33], [4.75, 8.51, 22.92], [0.0, 10.61, 23.84], [4.68, 12.78, 24.38], [3.29, 7.64, 25.13], [1.95, 10.06, 25.74], [3.2, 12.31, 26.51], [4.87, 7.39, 27.42], [6.12, 9.55, 26.95], [5.14, 11.58, 28.13], [2.97, 0.69, 50.34], [5.74, 12.59, 50.28], [1.92, 12.59, 49.42], [4.95, 0.69, 49.5], [0.85, 0.69, 48.89], [3.73, 12.59, 48.53], [5.19, 0.69, 47.39], [1.62, 12.59, 47.18], [3.96, 12.59, 46.49], [0.72, 0.69, 46.51], [3.04, 0.69, 45.89], [5.83, 12.59, 45.59], [0.99, 0.69, 44.41], [3.71, 12.59, 44.1], [6.03, 12.59, 43.53], [2.84, 0.7, 43.45], [5.15, 0.69, 42.89], [1.54, 12.59, 42.57], [3.04, 0.69, 41.38], [5.76, 12.59, 41.08], [1.74, 12.59, 40.51], [4.89, 0.7, 40.42], [0.86, 0.69, 39.87], [3.59, 12.59, 39.55], [5.09, 0.69, 38.36], [1.47, 12.59, 38.06], [3.79, 12.59, 37.48], [0.61, 0.7, 37.4], [2.92, 0.69, 36.85], [5.64, 12.59, 36.52], [0.78, 0.71, 35.32], [3.6, 12.72, 34.93], [5.88, 12.55, 34.44], [2.58, 0.71, 34.3], [5.18, 0.71, 33.55], [1.44, 12.6, 33.47], [2.89, 0.85, 32.25], [5.66, 12.27, 32.08], [1.68, 12.53, 31.41], [4.83, 0.45, 31.51], [0.62, 0.52, 30.78], [3.57, 12.68, 30.52], [2.97, 4.09, 50.34], [5.74, 2.39, 50.28], [1.92, 2.39, 49.42], [4.95, 4.09, 49.5], [0.85, 4.09, 48.89], [3.73, 2.39, 48.53], [5.19, 4.09, 47.39], [1.62, 2.39, 47.18], [3.96, 2.39, 46.49], [0.72, 4.09, 46.51], [3.04, 4.09, 45.89], [5.83, 2.39, 45.59], [0.99, 4.09, 44.41], [3.71, 2.4, 44.1], [6.03, 2.39, 43.53], [2.84, 4.09, 43.45], [5.15, 4.09, 42.89], [1.54, 2.4, 42.57], [3.04, 4.09, 41.38], [5.76, 2.4, 41.08], [1.74, 2.39, 40.51], [4.89, 4.09, 40.42], [0.86, 4.09, 39.87], [3.59, 2.4, 39.55], [5.09, 4.09, 38.36], [1.47, 2.4, 38.06], [3.79, 2.39, 37.48], [0.61, 4.09, 37.4], [2.92, 4.09, 36.85], [5.64, 2.4, 36.52], [0.79, 4.09, 35.31], [3.6, 2.38, 34.89], [5.83, 2.38, 34.52], [2.61, 4.08, 34.28], [5.12, 4.03, 33.6], [1.25, 2.41, 33.42], [2.89, 3.96, 32.23], [5.43, 2.36, 31.35], [1.43, 2.37, 31.32], [4.84, 4.28, 31.51], [0.61, 4.21, 30.88], [2.87, 2.48, 29.89], [2.97, 7.49, 50.34], [5.74, 5.79, 50.28], [1.92, 5.79, 49.42], [4.95, 7.49, 49.5], [0.85, 7.49, 48.89], [3.73, 5.79, 48.53], [5.19, 7.49, 47.39], [1.62, 5.79, 47.18], [3.96, 5.79, 46.49], [0.72, 7.49, 46.51], [3.04, 7.49, 45.89], [5.83, 5.79, 45.59], [0.99, 7.49, 44.41], [3.71, 5.8, 44.1], [6.03, 5.79, 43.53], [2.84, 7.49, 43.45], [5.15, 7.49, 42.89], [1.54, 5.79, 42.57], [3.04, 7.49, 41.38], [5.76, 5.8, 41.08], [1.74, 5.79, 40.51], [4.89, 7.49, 40.42], [0.86, 7.49, 39.87], [3.59, 5.79, 39.55], [5.09, 7.49, 38.36], [1.47, 5.8, 38.06], [3.79, 5.79, 37.48], [0.61, 7.49, 37.4], [2.92, 7.49, 36.85], [5.64, 5.79, 36.52], [0.81, 7.44, 35.3], [3.66, 5.72, 34.91], [5.9, 5.82, 34.4], [2.7, 7.47, 34.42], [4.98, 7.61, 33.78], [1.48, 5.74, 33.47], [2.89, 7.52, 32.36], [5.72, 5.94, 32.21], [1.75, 5.83, 31.35], [4.76, 7.6, 31.54], [0.78, 7.51, 30.71], [3.74, 5.84, 30.62], [2.97, 10.89, 50.34], [5.74, 9.19, 50.28], [1.92, 9.19, 49.42], [4.95, 10.89, 49.5], [0.85, 10.89, 48.89], [3.73, 9.19, 48.53], [5.19, 10.89, 47.39], [1.62, 9.19, 47.18], [3.96, 9.19, 46.49], [0.72, 10.89, 46.51], [3.04, 10.89, 45.89], [5.83, 9.19, 45.59], [0.99, 10.89, 44.41], [3.71, 9.19, 44.1], [6.03, 9.19, 43.53], [2.84, 10.89, 43.45], [5.15, 10.89, 42.89], [1.54, 9.19, 42.57], [3.04, 10.89, 41.38], [5.76, 9.19, 41.08], [1.74, 9.19, 40.51], [4.89, 10.89, 40.42], [0.86, 10.89, 39.87], [3.59, 9.19, 39.55], [5.09, 10.89, 38.36], [1.47, 9.19, 38.06], [3.79, 9.19, 37.48], [0.61, 10.89, 37.4], [2.92, 10.89, 36.85], [5.64, 9.19, 36.52], [0.86, 10.95, 35.33], [3.42, 9.16, 35.15], [5.97, 9.23, 34.48], [2.77, 10.9, 34.4], [4.91, 10.84, 34.13], [1.44, 9.24, 33.5], [3.01, 10.87, 32.31], [5.72, 9.37, 31.96], [1.65, 9.2, 31.43], [4.6, 10.83, 31.01], [1.05, 10.87, 30.49], [3.58, 9.09, 30.47]], "relaxed_positions_A": [[6.1, 2.42, 8.08], [4.12, 3.92, 7.26], [5.96, 5.28, 8.73], [1.75, 1.1, 9.19], [3.26, 3.26, 9.61], [1.76, 5.29, 10.43], [0.02, 0.61, 11.11], [4.76, 2.61, 11.68], [6.34, 4.73, 12.52], [1.46, 0.01, 13.22], [3.17, 2.07, 13.92], [1.58, 4.2, 14.73], [3.17, 6.21, 15.32], [4.88, 1.48, 16.02], [6.34, 3.55, 16.72], [4.75, 5.56, 17.31], [3.17, 0.89, 18.12], [1.46, 2.96, 18.82], [3.17, 5.03, 19.53], [4.75, 0.36, 20.34], [6.34, 2.37, 20.93], [4.88, 4.44, 21.63], [6.34, 6.51, 22.33], [1.58, 1.72, 22.92], [3.32, 3.76, 23.89], [1.35, 5.78, 24.41], [0.06, 1.23, 25.18], [4.71, 3.19, 26.26], [6.2, 5.32, 26.55], [1.62, 0.52, 27.36], [2.78, 2.77, 28.15], [1.85, 5.21, 28.12], [2.93, 9.22, 8.08], [0.95, 10.72, 7.26], [2.79, 12.08, 8.73], [4.92, 7.9, 9.19], [0.09, 10.06, 9.61], [4.93, 12.09, 10.43], [3.18, 7.41, 11.11], [1.59, 9.4, 11.68], [3.17, 11.53, 12.52], [4.62, 6.8, 13.22], [6.34, 8.87, 13.92], [4.75, 11.0, 14.73], [6.34, 13.01, 15.32], [1.71, 8.28, 16.02], [3.17, 10.35, 16.72], [1.58, 12.36, 17.31], [6.34, 7.69, 18.12], [4.62, 9.76, 18.82], [6.34, 11.83, 19.53], [1.58, 7.16, 20.34], [3.17, 9.17, 20.93], [1.71, 11.24, 21.63], [3.17, 13.3, 22.33], [4.75, 8.51, 22.92], [0.07, 10.58, 23.88], [4.7, 12.75, 24.37], [3.29, 7.59, 25.1], [2.0, 10.03, 25.78], [3.21, 12.31, 26.49], [4.86, 7.44, 27.45], [6.11, 9.6, 26.85], [5.16, 11.6, 28.11], [2.98, 0.71, 50.31], [5.75, 12.61, 50.26], [1.93, 12.61, 49.4], [4.97, 0.71, 49.48], [0.87, 0.71, 48.86], [3.74, 12.61, 48.51], [5.2, 0.71, 47.36], [1.63, 12.61, 47.16], [3.97, 12.61, 46.47], [0.73, 0.71, 46.48], [3.05, 0.71, 45.87], [5.84, 12.6, 45.56], [1.0, 0.71, 44.38], [3.72, 12.61, 44.08], [6.04, 12.61, 43.5], [2.85, 0.71, 43.42], [5.16, 0.71, 42.87], [1.55, 12.61, 42.54], [3.06, 0.71, 41.36], [5.77, 12.61, 41.05], [1.75, 12.61, 40.48], [4.91, 0.71, 40.4], [0.88, 0.71, 39.84], [3.6, 12.61, 39.52], [5.11, 0.71, 38.34], [1.48, 12.61, 38.03], [3.8, 12.61, 37.46], [0.62, 0.71, 37.38], [2.93, 0.71, 36.82], [5.65, 12.61, 36.5], [0.81, 0.72, 35.29], [3.64, 12.75, 34.85], [5.87, 12.53, 34.39], [2.58, 0.74, 34.25], [5.22, 0.77, 33.51], [1.46, 12.61, 33.4], [2.9, 0.86, 32.2], [5.54, 12.27, 32.2], [1.79, 12.53, 31.38], [4.84, 0.48, 31.49], [0.61, 0.47, 30.84], [3.63, 12.67, 30.48], [2.98, 4.11, 50.31], [5.75, 2.41, 50.26], [1.93, 2.41, 49.4], [4.97, 4.11, 49.48], [0.87, 4.11, 48.86], [3.74, 2.41, 48.51], [5.2, 4.11, 47.36], [1.63, 2.41, 47.16], [3.97, 2.41, 46.47], [0.73, 4.11, 46.48], [3.05, 4.11, 45.87], [5.84, 2.41, 45.56], [1.0, 4.1, 44.38], [3.72, 2.41, 44.08], [6.04, 2.41, 43.5], [2.85, 4.11, 43.42], [5.16, 4.11, 42.87], [1.55, 2.41, 42.54], [3.06, 4.1, 41.36], [5.77, 2.41, 41.05], [1.75, 2.41, 40.48], [4.91, 4.11, 40.4], [0.88, 4.11, 39.84], [3.6, 2.41, 39.52], [5.11, 4.1, 38.34], [1.48, 2.41, 38.03], [3.8, 2.41, 37.46], [0.62, 4.11, 37.38], [2.93, 4.11, 36.82], [5.65, 2.41, 36.5], [0.81, 4.11, 35.29], [3.6, 2.41, 34.84], [5.85, 2.41, 34.5], [2.58, 4.1, 34.22], [5.21, 4.04, 33.54], [1.27, 2.42, 33.38], [2.94, 4.03, 32.17], [5.46, 2.39, 31.21], [1.39, 2.38, 31.29], [4.91, 4.33, 31.51], [0.62, 4.31, 31.02], [2.77, 2.47, 29.85], [2.98, 7.51, 50.31], [5.75, 5.81, 50.26], [1.93, 5.81, 49.4], [4.97, 7.51, 49.48], [0.87, 7.51, 48.86], [3.74, 5.81, 48.51], [5.2, 7.51, 47.36], [1.63, 5.81, 47.16], [3.97, 5.81, 46.47], [0.73, 7.51, 46.48], [3.05, 7.51, 45.87], [5.84, 5.81, 45.56], [1.0, 7.5, 44.38], [3.72, 5.81, 44.08], [6.04, 5.81, 43.5], [2.85, 7.51, 43.42], [5.16, 7.51, 42.87], [1.55, 5.81, 42.54], [3.06, 7.5, 41.36], [5.77, 5.81, 41.05], [1.75, 5.81, 40.48], [4.91, 7.51, 40.4], [0.88, 7.51, 39.84], [3.6, 5.81, 39.52], [5.11, 7.5, 38.34], [1.48, 5.81, 38.03], [3.8, 5.81, 37.46], [0.62, 7.51, 37.38], [2.93, 7.51, 36.82], [5.65, 5.81, 36.5], [0.89, 7.44, 35.28], [3.63, 5.67, 34.87], [5.9, 5.88, 34.38], [2.79, 7.48, 34.31], [4.9, 7.64, 34.22], [1.47, 5.8, 33.36], [3.06, 7.51, 32.19], [5.47, 6.16, 32.31], [1.93, 5.83, 31.26], [4.87, 7.57, 31.03], [0.79, 7.49, 30.67], [3.87, 5.77, 30.4], [2.98, 10.91, 50.31], [5.75, 9.21, 50.26], [1.93, 9.21, 49.4], [4.97, 10.91, 49.48], [0.87, 10.91, 48.86], [3.74, 9.21, 48.51], [5.2, 10.91, 47.36], [1.63, 9.21, 47.16], [3.97, 9.21, 46.47], [0.73, 10.91, 46.48], [3.05, 10.91, 45.87], [5.84, 9.21, 45.56], [1.0, 10.9, 44.38], [3.72, 9.21, 44.08], [6.04, 9.21, 43.5], [2.85, 10.91, 43.42], [5.16, 10.91, 42.87], [1.55, 9.21, 42.54], [3.06, 10.9, 41.36], [5.77, 9.21, 41.05], [1.75, 9.21, 40.48], [4.91, 10.91, 40.4], [0.88, 10.91, 39.84], [3.6, 9.21, 39.52], [5.11, 10.9, 38.34], [1.48, 9.21, 38.03], [3.8, 9.21, 37.46], [0.62, 10.91, 37.38], [2.93, 10.91, 36.82], [5.65, 9.21, 36.5], [0.88, 10.97, 35.28], [3.22, 9.2, 35.19], [6.07, 9.2, 34.43], [2.79, 10.91, 34.34], [4.91, 10.78, 34.18], [1.49, 9.18, 33.38], [3.04, 10.85, 32.23], [5.61, 9.22, 32.01], [1.77, 9.18, 31.36], [4.77, 10.82, 31.02], [0.87, 10.86, 30.62], [3.6, 9.16, 30.31]], "largest_force_eV_per_A": 0.062}, "notes_on_the_results": {"warnings": ["The slab of HfO₂ carries a field, by which its levels are put 0.22 eV lower at the interface than in its middle. The values are less sure for that.", "The crystals have begun to react or mix, and the values include that. These atoms have lost at least half of their shortest bonds to their own crystal, and are bonded to the other: 1 O of HfO₂ (from Hf to Al)."]}, "run_times": ["structure search with the learned potential PET-MAD and D3 (232 atoms): 718 s on 16 vCPUs (AMD EPYC).", "r²SCAN+rVV10 potentials and edges of a bulk crystal in our DFT code, 2 runs (6 to 8 atoms): 4 to 5 s each on 16 vCPUs (AMD EPYC).", "HSE06 band edges of a bulk crystal in our DFT code, 2 runs (6 to 8 atoms): 7 to 17 s each on 16 vCPUs (AMD EPYC).", "r²SCAN+rVV10 relaxation of a slab in our DFT code, 5 runs (64 to 232 atoms): 84 to 3,889 s each on 16 vCPUs (AMD EPYC).", "r²SCAN+rVV10 single point of a slab in our DFT code, 5 runs (64 to 232 atoms): 40 to 781 s each on 16 vCPUs (AMD EPYC, Intel Xeon)."]}